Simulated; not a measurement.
{"series": "Adsorption of the hydrogen halides on a free monolayer of MoSe₂", "what_changes": "the halogen", "about": "These values are gathered from the members' own records, and the series may have further members that aren't given here. A pair of members is compared in the methods that have both. The methods disagree on it if two put it in opposite orders, each by more than any stated margin, and it's otherwise too close to tell if one is within that margin. Signs are counted likewise. A percentage is null where the mean size is within the margin. Agreement between methods doesn't show that they're right.", "quantities": [{"quantity": "adsorption energy, in eV", "methods_and_checks": ["Plane-wave PAW DFT, with one adsorbate in a periodic slab's cell. A learned potential proposed the poses, r²SCAN+rVV10 relaxed the best, and the other functionals took its lowest structure, which they relaxed again on metals and left as it was elsewhere, so another form may be lower in them. Each value is for the lowest structure found in which the adsorbate stays whole, counted from the clean slab and the free adsorbate, and is negative for binding. A member that reacted in every start, or in effect in its lowest structure, is missing. Reactions weren't searched for and no barrier was calculated, so a member with no remark on a lower product may be only metastable too. Members can also differ in their cell, as each one's coverage shows, and unlike surfaces in their slab's thickness and in how fully they're ended."], "members": [{"member": "HF", "note": "0.7 per nm²; hydrogen-bonded; its class is unchecked against measurements", "r²SCAN+rVV10": -0.16, "rev-vdW-DF2": -0.14, "RPBE-D3": -0.15, "HSE06-D3": -0.16, "ωB97M-V": -0.13}, {"member": "HCl", "note": "0.7 per nm²; hydrogen-bonded; its class is unchecked against measurements", "r²SCAN+rVV10": -0.17, "rev-vdW-DF2": -0.16, "RPBE-D3": -0.19, "HSE06-D3": -0.24, "ωB97M-V": -0.16}, {"member": "HBr", "note": "0.7 per nm²; hydrogen-bonded; its class is unchecked against measurements", "r²SCAN+rVV10": -0.18, "rev-vdW-DF2": -0.18, "RPBE-D3": -0.22, "HSE06-D3": -0.29, "ωB97M-V": -0.18}], "agreement": {"margin": 0.05, "all methods": {"on_each_member's_sign": {"agree": 3, "disagree": 0}, "on_each_pair's_order": {"agree": 0, "disagree": 0, "too_close_to_tell": 3}}, "rev-vdW-DF2 against r²SCAN+rVV10": {"on_each_member's_sign": {"agree": 3, "disagree": 0}, "on_each_pair's_order": {"agree": 0, "disagree": 0, "too_close_to_tell": 3}, "mean_difference": 0.01, "mean_absolute_difference_as_percent_of_the_mean_size": 5.9, "mean_absolute_difference_in_changes_between_members_as_percent_of_their_mean_size": null}, "RPBE-D3 against r²SCAN+rVV10": {"on_each_member's_sign": {"agree": 3, "disagree": 0}, "on_each_pair's_order": {"agree": 0, "disagree": 0, "too_close_to_tell": 3}, "mean_difference": -0.0167, "mean_absolute_difference_as_percent_of_the_mean_size": 13.7, "mean_absolute_difference_in_changes_between_members_as_percent_of_their_mean_size": null}, "HSE06-D3 against r²SCAN+rVV10": {"on_each_member's_sign": {"agree": 3, "disagree": 0}, "on_each_pair's_order": {"agree": 0, "disagree": 0, "too_close_to_tell": 3}, "mean_difference": -0.06, "mean_absolute_difference_as_percent_of_the_mean_size": 35.3, "mean_absolute_difference_in_changes_between_members_as_percent_of_their_mean_size": null}, "ωB97M-V against r²SCAN+rVV10": {"on_each_member's_sign": {"agree": 3, "disagree": 0}, "on_each_pair's_order": {"agree": 0, "disagree": 0, "too_close_to_tell": 3}, "mean_difference": 0.0133, "mean_absolute_difference_as_percent_of_the_mean_size": 7.8, "mean_absolute_difference_in_changes_between_members_as_percent_of_their_mean_size": null}}}]}